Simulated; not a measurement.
{"series": "Thermal ALD on PtSi(011) from PtCl2(CO)2", "what_changes": "the co-reactant", "about": "These values are gathered from the members' own records, and the series may have further members that aren't given here. A pair of members is compared in the methods that have both. The methods disagree on it if two put it in opposite orders, each by more than any stated margin, and it's otherwise too close to tell if one is within that margin. Signs are counted likewise. A percentage is null where the mean size is within the margin. Agreement between methods doesn't show that they're right.", "quantities": [{"quantity": "the lowest temperature at which the film grows, limited or not, in K", "methods_and_checks": ["Our own mean-field simulations of thermal ALD on one face of the film, every 25 °C from 50 to 650 °C, with rate constants from plane-wave DFT: rev-vdW-DF2's structures and vibrations, and each functional's single points. The model has only the film's own surface and buries free carbon only where a quantity says so, so it can miss the decomposition that ends a real window. It assumes that by-products never return, so that an uphill cycle can run, that a dose of Si or B limits itself, and that just one layer of a compound film can react in a cycle, and mixes freely. It also assumes that H and a co-reactant's own species don't crowd the precursor's, though in DFT's layers they do. Many windows rest on that, so a note gives rev-vdW-DF2's value with shared crowding where it differs. Each cycle has its own list of steps, whose choice can change a carbon-bearing precursor's growth hundreds of times, and decide whether there is any. A full layer can jam, since a step's products need their whole size in it, which can give a false lack of growth. Growth can be very sensitive to those sizes: making one residue 7% smaller cut one cycle's a hundredfold, and giving fragments that differ only in H their own sizes, in place of one, moved some onsets by over 200 K, in several functionals alike. Growth counts as the film's where it's near its composition, the precursor doesn't go on depositing with its residues, and no one foreign solid stays favoured, with over one atom a nm² of its foreign elements on the face, through all the doses (in unlimited growth, the precursor's) of the last cycle, or of most of the last ones where they swing. One usually is after some dose, so a real film may be impure. Growth doesn't count as self-limited where a longer dose of the precursor, or of a co-reactant with Al or Zn, was found to raise the deposit steeply, to several layers. All four functionals put every checked deposition from a halide, a carbonyl or RuO4 too far uphill, by about half of its enthalpy's mean size, so a lack of growth, or etching, may be false even where they agree. This model missed our pass mark against published processes (70% of each outcome right, and temperatures within 50 K, better than guessing their median and 75% in order). So did an earlier version, whose cases guided its changes. It ran at its own doses, on flat faces, and is fitted to no case, but wasn't built blind to any. Growth counted, self-limited or not, at any temperature that the paper tried, unless one foreign solid stayed favoured. The figures are rev-vdW-DF2's. Its new cases are too few for a pass. Of 6 processes that grew the metal, it grew it in 3, but all of those are just old cases with one more dose. In 6 that grew an oxide or a nitride, it grew no metal, but nothing else either. For 7 precursors, its temperatures of decomposition were a mean 219 K from the published ones (42% of the absolute temperature; +162 K with its sign), or 120 K (23%; +40 K) if their carbon can become graphite, against 85 K for guessing their median. Many of the published ones are only upper bounds, and one is disputed. On the old cases, which are no test of the changes, it grew the metal in 19 of the 24 that did (RPBE in 4, and rev-vdW-DF2 in 2 if every adsorbate crowds every other), and wrongly in 3 of the 11 that didn't. It was off by 78 K (16%; +58 K) in 18 lowest reported temperatures of growth, against 47 K for guessing, and by 267 K (50%; +255 K) in 8 of decomposition, or 126 K (24%; +37 K) with graphite, against 86 K. Temperatures outside 50 to 650 °C count as those ends, and without graphite 9 of the 15 precursors didn't decompose below 650 °C. Most of the processes that grew the metal burn the ligands of Ru, Rh or Ir, and none confirms the model's growth from a chloride, or of a silicide or an aluminide. The model also missed our pass mark on published processes for Co, Cu, Ni, Pt, W and four nitrides, with no silicide or aluminide among them. They were listed beforehand, but the model was then changed after runs on closely related cycles, and a few weren't calculated. In rev-vdW-DF2 it grew the metal in 13 of 15 that did (7 if every adsorbate crowds every other, and 4 in RPBE), though two of those were only a Cu precursor's own decomposition. The count stayed at 13 until more of nitrogen's steps were added, which made it 14, but that came after these results had been seen, so the gain is no test. It grew the metal in just 2 of 12 more that had been set aside as poorer tests. It grew a conducting nitride in 2 of 10 that did, and only from 450 °C. Of 28 that gave an oxide, another nitride or nothing, it wrongly grew the conductor in 11 (4 with that crowding), and nothing in 14. With O₂ or O₃ as the only co-reactant, all 12 processes of Co, Cu, Ni and W really gave oxides, but it gave the metal in 7. It was off by a mean 122 K (23% of the absolute temperature; +89 K with its sign) in 11 lowest reported temperatures of growth, most of all on the nitrides, against 79 K for guessing their median. In 11 temperatures of decomposition, many only bounds and none on Cu or Ni, it was off by 264 K (51%; +264 K), or 135 K (26%; +84 K) with graphite, against 66 K. Those figures count as 650 °C the 2 that didn't grow below that, and the 7 that didn't decompose (1 with graphite)."], "members": [{"member": "Si2Cl6 and then H2", "note": "None up to 923 K in rev-vdW-DF2, r²SCAN+rVV10, optB88-vdW and RPBE. Any metal from the precursor by itself grows at this compound face's rates, though it would soon cover the face, so such growth may be false. The precursor's carbon has no sink in the model's main runs, so any that stays shuts the face, and limits the growth by assumption. A lack of deposition by the precursor alone, or a window's upper end, is therefore no sign that it's stable. In the other limit, if its carbon can also become graphite with no barrier, which may be too easy, the precursor alone first goes on depositing at 450 °C in rev-vdW-DF2. Near or below the simulated amounts of Pt*, DFT's layers rebuild the face or react, so their saturation is unsure, and a real face may go on reacting."}, {"member": "Si2H6", "note": "With shared crowding, 548 K. The cycles already deposit from 498 K in rev-vdW-DF2 (solid SiO2), 523 K in r²SCAN+rVV10 (solid SiO2) and 498 K in optB88-vdW (solid SiO2), and only the favouring of that solid keeps this from counting. How much of it would form wasn't calculated. Any metal from the precursor by itself grows at this compound face's rates, though it would soon cover the face, so such growth may be false. The precursor's carbon has no sink in the model's main runs, so any that stays shuts the face, and limits the growth by assumption. A lack of deposition by the precursor alone, or a window's upper end, is therefore no sign that it's stable. In the other limit, if its carbon can also become graphite with no barrier, which may be too easy, the precursor alone first goes on depositing at 450 °C in rev-vdW-DF2. In rev-vdW-DF2 at 325 to 400 °C a dose converts or removes nearly all of the main solid in the one layer within reach, so with a deeper reach it might go on. Near or below the simulated amounts of Pt* and Si*, DFT's layers rebuild the face or react, so their saturation is unsure, and a real face may go on reacting.", "rev-vdW-DF2": 573.0, "r²SCAN+rVV10": 623.0, "optB88-vdW": 573.0, "RPBE": 598.0}, {"member": "Si3H8", "note": "None up to 923 K in RPBE. The cycles already deposit from 498 K in rev-vdW-DF2 (solid SiO2), 523 K in r²SCAN+rVV10 (solid SiO2) and 498 K in optB88-vdW (solid SiO2), and only the favouring of that solid keeps this from counting. How much of it would form wasn't calculated. Any metal from the precursor by itself grows at this compound face's rates, though it would soon cover the face, so such growth may be false. The precursor's carbon has no sink in the model's main runs, so any that stays shuts the face, and limits the growth by assumption. A lack of deposition by the precursor alone, or a window's upper end, is therefore no sign that it's stable. In the other limit, if its carbon can also become graphite with no barrier, which may be too easy, the precursor alone first goes on depositing at 450 °C in rev-vdW-DF2. In rev-vdW-DF2 at 300 to 400 °C a dose converts or removes nearly all of the main solid in the one layer within reach, so with a deeper reach it might go on. Near or below the simulated amounts of Pt* and Si*, DFT's layers rebuild the face or react, so their saturation is unsure, and a real face may go on reacting.", "rev-vdW-DF2": 573.0, "r²SCAN+rVV10": 623.0, "optB88-vdW": 573.0}, {"member": "SiCl4 and then H2", "note": "None up to 923 K in rev-vdW-DF2, r²SCAN+rVV10, optB88-vdW and RPBE. Any metal from the precursor by itself grows at this compound face's rates, though it would soon cover the face, so such growth may be false. The precursor's carbon has no sink in the model's main runs, so any that stays shuts the face, and limits the growth by assumption. A lack of deposition by the precursor alone, or a window's upper end, is therefore no sign that it's stable. In the other limit, if its carbon can also become graphite with no barrier, which may be too easy, the precursor alone first goes on depositing at 450 °C in rev-vdW-DF2. Near or below the simulated amounts of Pt*, DFT's layers rebuild the face or react, so their saturation is unsure, and a real face may go on reacting."}, {"member": "SiH2Cl2", "note": "None up to 923 K in RPBE. With shared crowding, none. At 325 °C in rev-vdW-DF2; 400 °C in r²SCAN+rVV10; 325 °C in optB88-vdW the deposit's ratio of Si to Pt is over an eighth off 1, so some or all of it is another silicide or the metal, though it counts as PtSi. Any metal from the precursor by itself grows at this compound face's rates, though it would soon cover the face, so such growth may be false. The precursor's carbon has no sink in the model's main runs, so any that stays shuts the face, and limits the growth by assumption. A lack of deposition by the precursor alone, or a window's upper end, is therefore no sign that it's stable. In the other limit, if its carbon can also become graphite with no barrier, which may be too easy, the precursor alone first goes on depositing at 450 °C in rev-vdW-DF2. In rev-vdW-DF2 at 325 to 400 °C a dose converts or removes nearly all of the main solid in the one layer within reach, so with a deeper reach it might go on. Near or below the simulated amounts of Pt* and Si*, DFT's layers rebuild the face or react, so their saturation is unsure, and a real face may go on reacting.", "rev-vdW-DF2": 598.0, "r²SCAN+rVV10": 673.0, "optB88-vdW": 598.0}, {"member": "SiH2I2", "note": "None up to 923 K in RPBE. With shared crowding, 923 K. At 475 °C in rev-vdW-DF2; 525 °C in r²SCAN+rVV10; 500 °C in optB88-vdW the deposit's ratio of Si to Pt is over an eighth off 1, so some or all of it is another silicide or the metal, though it counts as PtSi. Any metal from the precursor by itself grows at this compound face's rates, though it would soon cover the face, so such growth may be false. The precursor's carbon has no sink in the model's main runs, so any that stays shuts the face, and limits the growth by assumption. A lack of deposition by the precursor alone, or a window's upper end, is therefore no sign that it's stable. In the other limit, if its carbon can also become graphite with no barrier, which may be too easy, the precursor alone first goes on depositing at 450 °C in rev-vdW-DF2. Near or below the simulated amounts of Pt*, DFT's layers rebuild the face or react, so their saturation is unsure, and a real face may go on reacting.", "rev-vdW-DF2": 748.0, "r²SCAN+rVV10": 798.0, "optB88-vdW": 773.0}, {"member": "SiH3CH3", "note": "With shared crowding, 923 K. The cycles already deposit from 573 K in rev-vdW-DF2 (solid C), 623 K in r²SCAN+rVV10 (solid C) and 598 K in optB88-vdW (solid C), and only the favouring of that solid keeps this from counting. How much of it would form wasn't calculated. At 375 °C rev-vdW-DF2 favours solid C after SiH3CH3, by 1.10 eV an atom. The model keeps such atoms on top, for another dose to remove, so a real film may be less pure, or that solid. At 500 to 550 °C in RPBE the deposit's ratio of Si to Pt is over an eighth off 1, so some or all of it is another silicide or the metal, though it counts as PtSi. Any metal from the precursor by itself grows at this compound face's rates, though it would soon cover the face, so such growth may be false. The precursor's carbon has no sink in the model's main runs, so any that stays shuts the face, and limits the growth by assumption. A lack of deposition by the precursor alone, or a window's upper end, is therefore no sign that it's stable. In the other limit, if its carbon can also become graphite with no barrier, which may be too easy, the precursor alone first goes on depositing at 450 °C in rev-vdW-DF2. In rev-vdW-DF2 at 300 to 400 °C a dose converts or removes nearly all of the main solid in the one layer within reach, so with a deeper reach it might go on. Near or below the simulated amounts of Pt* and Si*, DFT's layers rebuild the face or react, so their saturation is unsure, and a real face may go on reacting.", "rev-vdW-DF2": 623.0, "r²SCAN+rVV10": 673.0, "optB88-vdW": 623.0, "RPBE": 773.0}, {"member": "SiH3Cl", "note": "None up to 923 K in RPBE. With shared crowding, 873 K. The cycles already deposit from 498 K in rev-vdW-DF2 (solid SiO2), 523 K in r²SCAN+rVV10 (solid SiO2) and 498 K in optB88-vdW (solid SiO2), and only the favouring of that solid keeps this from counting. How much of it would form wasn't calculated. Any metal from the precursor by itself grows at this compound face's rates, though it would soon cover the face, so such growth may be false. The precursor's carbon has no sink in the model's main runs, so any that stays shuts the face, and limits the growth by assumption. A lack of deposition by the precursor alone, or a window's upper end, is therefore no sign that it's stable. In the other limit, if its carbon can also become graphite with no barrier, which may be too easy, the precursor alone first goes on depositing at 450 °C in rev-vdW-DF2. In rev-vdW-DF2 at 325 to 400 °C a dose converts or removes nearly all of the main solid in the one layer within reach, so with a deeper reach it might go on. Near or below the simulated amounts of Pt* and Si*, DFT's layers rebuild the face or react, so their saturation is unsure, and a real face may go on reacting.", "rev-vdW-DF2": 573.0, "r²SCAN+rVV10": 598.0, "optB88-vdW": 573.0}, {"member": "SiH3N(CH3)2", "note": "None up to 923 K in RPBE. The cycles already deposit from 498 K in rev-vdW-DF2 (solid SiC), 523 K in r²SCAN+rVV10 (solid SiO2) and 498 K in optB88-vdW (solid SiC), and only the favouring of that solid keeps this from counting. How much of it would form wasn't calculated. Any metal from the precursor by itself grows at this compound face's rates, though it would soon cover the face, so such growth may be false. The precursor's carbon has no sink in the model's main runs, so any that stays shuts the face, and limits the growth by assumption. A lack of deposition by the precursor alone, or a window's upper end, is therefore no sign that it's stable. In the other limit, if its carbon can also become graphite with no barrier, which may be too easy, the precursor alone first goes on depositing at 450 °C in rev-vdW-DF2. In rev-vdW-DF2 at 325 to 400 °C a dose converts or removes nearly all of the main solid in the one layer within reach, so with a deeper reach it might go on. Near or below the simulated amounts of Pt* and Si*, DFT's layers rebuild the face or react, so their saturation is unsure, and a real face may go on reacting.", "rev-vdW-DF2": 573.0, "r²SCAN+rVV10": 623.0, "optB88-vdW": 598.0}, {"member": "SiH4", "note": "The cycles already deposit from 498 K in rev-vdW-DF2 (solid SiO2), 523 K in r²SCAN+rVV10 (solid SiO2) and 498 K in optB88-vdW (solid SiO2), and only the favouring of that solid keeps this from counting. How much of it would form wasn't calculated. At 425 °C in RPBE the deposit's ratio of Si to Pt is over an eighth off 1, so some or all of it is another silicide or the metal, though it counts as PtSi. Any metal from the precursor by itself grows at this compound face's rates, though it would soon cover the face, so such growth may be false. The precursor's carbon has no sink in the model's main runs, so any that stays shuts the face, and limits the growth by assumption. A lack of deposition by the precursor alone, or a window's upper end, is therefore no sign that it's stable. In the other limit, if its carbon can also become graphite with no barrier, which may be too easy, the precursor alone first goes on depositing at 450 °C in rev-vdW-DF2. In rev-vdW-DF2 at 300 to 400 °C a dose converts or removes nearly all of the main solid in the one layer within reach, so with a deeper reach it might go on. Near or below the simulated amounts of Pt* and Si*, DFT's layers rebuild the face or react, so their saturation is unsure, and a real face may go on reacting.", "rev-vdW-DF2": 573.0, "r²SCAN+rVV10": 623.0, "optB88-vdW": 573.0, "RPBE": 598.0}, {"member": "SiH4 and then H2", "note": "With shared crowding, 573 K. The cycles already deposit from 498 K in rev-vdW-DF2 (solid SiO2), 523 K in r²SCAN+rVV10 (solid SiO2) and 498 K in optB88-vdW (solid SiO2), and only the favouring of that solid keeps this from counting. How much of it would form wasn't calculated. At 425 °C in RPBE the deposit's ratio of Si to Pt is over an eighth off 1, so some or all of it is another silicide or the metal, though it counts as PtSi. Any metal from the precursor by itself grows at this compound face's rates, though it would soon cover the face, so such growth may be false. The precursor's carbon has no sink in the model's main runs, so any that stays shuts the face, and limits the growth by assumption. A lack of deposition by the precursor alone, or a window's upper end, is therefore no sign that it's stable. In the other limit, if its carbon can also become graphite with no barrier, which may be too easy, the precursor alone first goes on depositing at 450 °C in rev-vdW-DF2. In rev-vdW-DF2 at 300 to 400 °C a dose converts or removes nearly all of the main solid in the one layer within reach, so with a deeper reach it might go on. Near or below the simulated amounts of Pt* and Si*, DFT's layers rebuild the face or react, so their saturation is unsure, and a real face may go on reacting.", "rev-vdW-DF2": 548.0, "r²SCAN+rVV10": 598.0, "optB88-vdW": 548.0, "RPBE": 698.0}, {"member": "SiHCl3 and then H2", "note": "None up to 923 K in rev-vdW-DF2, r²SCAN+rVV10, optB88-vdW and RPBE. Any metal from the precursor by itself grows at this compound face's rates, though it would soon cover the face, so such growth may be false. The precursor's carbon has no sink in the model's main runs, so any that stays shuts the face, and limits the growth by assumption. A lack of deposition by the precursor alone, or a window's upper end, is therefore no sign that it's stable. In the other limit, if its carbon can also become graphite with no barrier, which may be too easy, the precursor alone first goes on depositing at 450 °C in rev-vdW-DF2. Near or below the simulated amounts of Pt*, DFT's layers rebuild the face or react, so their saturation is unsure, and a real face may go on reacting."}], "agreement": {"all methods but RPBE": {"on_each_member's_sign": {"agree": 9, "disagree": 0}, "on_each_pair's_order": {"agree": 14, "disagree": 0, "too_close_to_tell": 22}}, "all methods": {"on_each_member's_sign": {"agree": 9, "disagree": 0}, "on_each_pair's_order": {"agree": 14, "disagree": 0, "too_close_to_tell": 22}}, "r²SCAN+rVV10 against rev-vdW-DF2": {"on_each_member's_sign": {"agree": 9, "disagree": 0}, "on_each_pair's_order": {"agree": 15, "disagree": 0, "too_close_to_tell": 21}, "mean_difference": 50.0, "mean_absolute_difference_as_percent_of_the_mean_size": 8.4, "mean_absolute_difference_in_changes_between_members_as_percent_of_their_mean_size": 20.0}, "optB88-vdW against rev-vdW-DF2": {"on_each_member's_sign": {"agree": 9, "disagree": 0}, "on_each_pair's_order": {"agree": 14, "disagree": 0, "too_close_to_tell": 22}, "mean_difference": 5.56, "mean_absolute_difference_as_percent_of_the_mean_size": 0.9, "mean_absolute_difference_in_changes_between_members_as_percent_of_their_mean_size": 17.5}, "RPBE against rev-vdW-DF2": {"on_each_member's_sign": {"agree": 4, "disagree": 0}, "on_each_pair's_order": {"agree": 3, "disagree": 0, "too_close_to_tell": 3}, "mean_difference": 87.5, "mean_absolute_difference_as_percent_of_the_mean_size": 15.1, "mean_absolute_difference_in_changes_between_members_as_percent_of_their_mean_size": 222.2}}}, {"quantity": "the width of the film's window of self-limited growth up to 400 °C, in K (25 for each temperature in it)", "methods_and_checks": ["Our own mean-field simulations of thermal ALD on one face of the film, every 25 °C from 50 to 650 °C, with rate constants from plane-wave DFT: rev-vdW-DF2's structures and vibrations, and each functional's single points. The model has only the film's own surface and buries free carbon only where a quantity says so, so it can miss the decomposition that ends a real window. It assumes that by-products never return, so that an uphill cycle can run, that a dose of Si or B limits itself, and that just one layer of a compound film can react in a cycle, and mixes freely. It also assumes that H and a co-reactant's own species don't crowd the precursor's, though in DFT's layers they do. Many windows rest on that, so a note gives rev-vdW-DF2's value with shared crowding where it differs. Each cycle has its own list of steps, whose choice can change a carbon-bearing precursor's growth hundreds of times, and decide whether there is any. A full layer can jam, since a step's products need their whole size in it, which can give a false lack of growth. Growth can be very sensitive to those sizes: making one residue 7% smaller cut one cycle's a hundredfold, and giving fragments that differ only in H their own sizes, in place of one, moved some onsets by over 200 K, in several functionals alike. Growth counts as the film's where it's near its composition, the precursor doesn't go on depositing with its residues, and no one foreign solid stays favoured, with over one atom a nm² of its foreign elements on the face, through all the doses (in unlimited growth, the precursor's) of the last cycle, or of most of the last ones where they swing. One usually is after some dose, so a real film may be impure. Growth doesn't count as self-limited where a longer dose of the precursor, or of a co-reactant with Al or Zn, was found to raise the deposit steeply, to several layers. All four functionals put every checked deposition from a halide, a carbonyl or RuO4 too far uphill, by about half of its enthalpy's mean size, so a lack of growth, or etching, may be false even where they agree. This model missed our pass mark against published processes (70% of each outcome right, and temperatures within 50 K, better than guessing their median and 75% in order). So did an earlier version, whose cases guided its changes. It ran at its own doses, on flat faces, and is fitted to no case, but wasn't built blind to any. Growth counted, self-limited or not, at any temperature that the paper tried, unless one foreign solid stayed favoured. The figures are rev-vdW-DF2's. Its new cases are too few for a pass. Of 6 processes that grew the metal, it grew it in 3, but all of those are just old cases with one more dose. In 6 that grew an oxide or a nitride, it grew no metal, but nothing else either. For 7 precursors, its temperatures of decomposition were a mean 219 K from the published ones (42% of the absolute temperature; +162 K with its sign), or 120 K (23%; +40 K) if their carbon can become graphite, against 85 K for guessing their median. Many of the published ones are only upper bounds, and one is disputed. On the old cases, which are no test of the changes, it grew the metal in 19 of the 24 that did (RPBE in 4, and rev-vdW-DF2 in 2 if every adsorbate crowds every other), and wrongly in 3 of the 11 that didn't. It was off by 78 K (16%; +58 K) in 18 lowest reported temperatures of growth, against 47 K for guessing, and by 267 K (50%; +255 K) in 8 of decomposition, or 126 K (24%; +37 K) with graphite, against 86 K. Temperatures outside 50 to 650 °C count as those ends, and without graphite 9 of the 15 precursors didn't decompose below 650 °C. Most of the processes that grew the metal burn the ligands of Ru, Rh or Ir, and none confirms the model's growth from a chloride, or of a silicide or an aluminide. The model also missed our pass mark on published processes for Co, Cu, Ni, Pt, W and four nitrides, with no silicide or aluminide among them. They were listed beforehand, but the model was then changed after runs on closely related cycles, and a few weren't calculated. In rev-vdW-DF2 it grew the metal in 13 of 15 that did (7 if every adsorbate crowds every other, and 4 in RPBE), though two of those were only a Cu precursor's own decomposition. The count stayed at 13 until more of nitrogen's steps were added, which made it 14, but that came after these results had been seen, so the gain is no test. It grew the metal in just 2 of 12 more that had been set aside as poorer tests. It grew a conducting nitride in 2 of 10 that did, and only from 450 °C. Of 28 that gave an oxide, another nitride or nothing, it wrongly grew the conductor in 11 (4 with that crowding), and nothing in 14. With O₂ or O₃ as the only co-reactant, all 12 processes of Co, Cu, Ni and W really gave oxides, but it gave the metal in 7. It was off by a mean 122 K (23% of the absolute temperature; +89 K with its sign) in 11 lowest reported temperatures of growth, most of all on the nitrides, against 79 K for guessing their median. In 11 temperatures of decomposition, many only bounds and none on Cu or Ni, it was off by 264 K (51%; +264 K), or 135 K (26%; +84 K) with graphite, against 66 K. Those figures count as 650 °C the 2 that didn't grow below that, and the 7 that didn't decompose (1 with graphite)."], "members": [{"member": "Si2Cl6 and then H2", "note": "Any metal from the precursor by itself grows at this compound face's rates, though it would soon cover the face, so such growth may be false. The precursor's carbon has no sink in the model's main runs, so any that stays shuts the face, and limits the growth by assumption. A lack of deposition by the precursor alone, or a window's upper end, is therefore no sign that it's stable. In the other limit, if its carbon can also become graphite with no barrier, which may be too easy, the precursor alone first goes on depositing at 450 °C in rev-vdW-DF2. Near or below the simulated amounts of Pt*, DFT's layers rebuild the face or react, so their saturation is unsure, and a real face may go on reacting.", "rev-vdW-DF2": 0.0, "r²SCAN+rVV10": 0.0, "optB88-vdW": 0.0, "RPBE": 0.0}, {"member": "Si2H6", "note": "With shared crowding, 50 K. Any metal from the precursor by itself grows at this compound face's rates, though it would soon cover the face, so such growth may be false. The precursor's carbon has no sink in the model's main runs, so any that stays shuts the face, and limits the growth by assumption. A lack of deposition by the precursor alone, or a window's upper end, is therefore no sign that it's stable. In the other limit, if its carbon can also become graphite with no barrier, which may be too easy, the precursor alone first goes on depositing at 450 °C in rev-vdW-DF2. In rev-vdW-DF2 at 325 to 400 °C a dose converts or removes nearly all of the main solid in the one layer within reach, so with a deeper reach it might go on. Near or below the simulated amounts of Pt* and Si*, DFT's layers rebuild the face or react, so their saturation is unsure, and a real face may go on reacting."}, {"member": "Si3H8", "note": "With shared crowding, 25 K. Any metal from the precursor by itself grows at this compound face's rates, though it would soon cover the face, so such growth may be false. The precursor's carbon has no sink in the model's main runs, so any that stays shuts the face, and limits the growth by assumption. A lack of deposition by the precursor alone, or a window's upper end, is therefore no sign that it's stable. In the other limit, if its carbon can also become graphite with no barrier, which may be too easy, the precursor alone first goes on depositing at 450 °C in rev-vdW-DF2. In rev-vdW-DF2 at 300 to 400 °C a dose converts or removes nearly all of the main solid in the one layer within reach, so with a deeper reach it might go on. Near or below the simulated amounts of Pt* and Si*, DFT's layers rebuild the face or react, so their saturation is unsure, and a real face may go on reacting.", "RPBE": 0.0}, {"member": "SiCl4 and then H2", "note": "Any metal from the precursor by itself grows at this compound face's rates, though it would soon cover the face, so such growth may be false. The precursor's carbon has no sink in the model's main runs, so any that stays shuts the face, and limits the growth by assumption. A lack of deposition by the precursor alone, or a window's upper end, is therefore no sign that it's stable. In the other limit, if its carbon can also become graphite with no barrier, which may be too easy, the precursor alone first goes on depositing at 450 °C in rev-vdW-DF2. Near or below the simulated amounts of Pt*, DFT's layers rebuild the face or react, so their saturation is unsure, and a real face may go on reacting.", "rev-vdW-DF2": 0.0, "r²SCAN+rVV10": 0.0, "optB88-vdW": 0.0, "RPBE": 0.0}, {"member": "SiH2Cl2", "note": "With shared crowding, 0 K. At 325 °C in rev-vdW-DF2; 400 °C in r²SCAN+rVV10; 325 °C in optB88-vdW the deposit's ratio of Si to Pt is over an eighth off 1, so some or all of it is another silicide or the metal, though it counts as PtSi. Any metal from the precursor by itself grows at this compound face's rates, though it would soon cover the face, so such growth may be false. The precursor's carbon has no sink in the model's main runs, so any that stays shuts the face, and limits the growth by assumption. A lack of deposition by the precursor alone, or a window's upper end, is therefore no sign that it's stable. In the other limit, if its carbon can also become graphite with no barrier, which may be too easy, the precursor alone first goes on depositing at 450 °C in rev-vdW-DF2. In rev-vdW-DF2 at 325 to 400 °C a dose converts or removes nearly all of the main solid in the one layer within reach, so with a deeper reach it might go on. Near or below the simulated amounts of Pt* and Si*, DFT's layers rebuild the face or react, so their saturation is unsure, and a real face may go on reacting.", "RPBE": 0.0}, {"member": "SiH2I2", "note": "At 475 °C in rev-vdW-DF2; 525 °C in r²SCAN+rVV10; 500 °C in optB88-vdW the deposit's ratio of Si to Pt is over an eighth off 1, so some or all of it is another silicide or the metal, though it counts as PtSi. Any metal from the precursor by itself grows at this compound face's rates, though it would soon cover the face, so such growth may be false. The precursor's carbon has no sink in the model's main runs, so any that stays shuts the face, and limits the growth by assumption. A lack of deposition by the precursor alone, or a window's upper end, is therefore no sign that it's stable. In the other limit, if its carbon can also become graphite with no barrier, which may be too easy, the precursor alone first goes on depositing at 450 °C in rev-vdW-DF2. Near or below the simulated amounts of Pt*, DFT's layers rebuild the face or react, so their saturation is unsure, and a real face may go on reacting.", "rev-vdW-DF2": 0.0, "r²SCAN+rVV10": 0.0, "optB88-vdW": 0.0, "RPBE": 0.0}, {"member": "SiH3CH3", "note": "With shared crowding, 0 K. At 375 °C rev-vdW-DF2 favours solid C after SiH3CH3, by 1.10 eV an atom. The model keeps such atoms on top, for another dose to remove, so a real film may be less pure, or that solid. At 500 to 550 °C in RPBE the deposit's ratio of Si to Pt is over an eighth off 1, so some or all of it is another silicide or the metal, though it counts as PtSi. Any metal from the precursor by itself grows at this compound face's rates, though it would soon cover the face, so such growth may be false. The precursor's carbon has no sink in the model's main runs, so any that stays shuts the face, and limits the growth by assumption. A lack of deposition by the precursor alone, or a window's upper end, is therefore no sign that it's stable. In the other limit, if its carbon can also become graphite with no barrier, which may be too easy, the precursor alone first goes on depositing at 450 °C in rev-vdW-DF2. In rev-vdW-DF2 at 300 to 400 °C a dose converts or removes nearly all of the main solid in the one layer within reach, so with a deeper reach it might go on. Near or below the simulated amounts of Pt* and Si*, DFT's layers rebuild the face or react, so their saturation is unsure, and a real face may go on reacting.", "RPBE": 0.0}, {"member": "SiH3Cl", "note": "With shared crowding, 0 K. Any metal from the precursor by itself grows at this compound face's rates, though it would soon cover the face, so such growth may be false. The precursor's carbon has no sink in the model's main runs, so any that stays shuts the face, and limits the growth by assumption. A lack of deposition by the precursor alone, or a window's upper end, is therefore no sign that it's stable. In the other limit, if its carbon can also become graphite with no barrier, which may be too easy, the precursor alone first goes on depositing at 450 °C in rev-vdW-DF2. In rev-vdW-DF2 at 325 to 400 °C a dose converts or removes nearly all of the main solid in the one layer within reach, so with a deeper reach it might go on. Near or below the simulated amounts of Pt* and Si*, DFT's layers rebuild the face or react, so their saturation is unsure, and a real face may go on reacting.", "RPBE": 0.0}, {"member": "SiH3N(CH3)2", "note": "With shared crowding, 50 K. Any metal from the precursor by itself grows at this compound face's rates, though it would soon cover the face, so such growth may be false. The precursor's carbon has no sink in the model's main runs, so any that stays shuts the face, and limits the growth by assumption. A lack of deposition by the precursor alone, or a window's upper end, is therefore no sign that it's stable. In the other limit, if its carbon can also become graphite with no barrier, which may be too easy, the precursor alone first goes on depositing at 450 °C in rev-vdW-DF2. In rev-vdW-DF2 at 325 to 400 °C a dose converts or removes nearly all of the main solid in the one layer within reach, so with a deeper reach it might go on. Near or below the simulated amounts of Pt* and Si*, DFT's layers rebuild the face or react, so their saturation is unsure, and a real face may go on reacting.", "RPBE": 0.0}, {"member": "SiH4", "note": "With shared crowding, 25 K. At 425 °C in RPBE the deposit's ratio of Si to Pt is over an eighth off 1, so some or all of it is another silicide or the metal, though it counts as PtSi. Any metal from the precursor by itself grows at this compound face's rates, though it would soon cover the face, so such growth may be false. The precursor's carbon has no sink in the model's main runs, so any that stays shuts the face, and limits the growth by assumption. A lack of deposition by the precursor alone, or a window's upper end, is therefore no sign that it's stable. In the other limit, if its carbon can also become graphite with no barrier, which may be too easy, the precursor alone first goes on depositing at 450 °C in rev-vdW-DF2. In rev-vdW-DF2 at 300 to 400 °C a dose converts or removes nearly all of the main solid in the one layer within reach, so with a deeper reach it might go on. Near or below the simulated amounts of Pt* and Si*, DFT's layers rebuild the face or react, so their saturation is unsure, and a real face may go on reacting."}, {"member": "SiH4 and then H2", "note": "With shared crowding, 25 K. At 425 °C in RPBE the deposit's ratio of Si to Pt is over an eighth off 1, so some or all of it is another silicide or the metal, though it counts as PtSi. Any metal from the precursor by itself grows at this compound face's rates, though it would soon cover the face, so such growth may be false. The precursor's carbon has no sink in the model's main runs, so any that stays shuts the face, and limits the growth by assumption. A lack of deposition by the precursor alone, or a window's upper end, is therefore no sign that it's stable. In the other limit, if its carbon can also become graphite with no barrier, which may be too easy, the precursor alone first goes on depositing at 450 °C in rev-vdW-DF2. In rev-vdW-DF2 at 300 to 400 °C a dose converts or removes nearly all of the main solid in the one layer within reach, so with a deeper reach it might go on. Near or below the simulated amounts of Pt* and Si*, DFT's layers rebuild the face or react, so their saturation is unsure, and a real face may go on reacting.", "RPBE": 0.0}, {"member": "SiHCl3 and then H2", "note": "Any metal from the precursor by itself grows at this compound face's rates, though it would soon cover the face, so such growth may be false. The precursor's carbon has no sink in the model's main runs, so any that stays shuts the face, and limits the growth by assumption. A lack of deposition by the precursor alone, or a window's upper end, is therefore no sign that it's stable. In the other limit, if its carbon can also become graphite with no barrier, which may be too easy, the precursor alone first goes on depositing at 450 °C in rev-vdW-DF2. Near or below the simulated amounts of Pt*, DFT's layers rebuild the face or react, so their saturation is unsure, and a real face may go on reacting.", "rev-vdW-DF2": 0.0, "r²SCAN+rVV10": 0.0, "optB88-vdW": 0.0, "RPBE": 0.0}]}]}